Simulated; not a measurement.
{"series": "Ordered monolayers: R = benzyl; bare Pt(111); 3.75 molecules per nm²", "what_changes": "the head", "about": "These values are gathered from the members' own records, and the series may have further members that aren't given here. A pair of members is compared in the methods that have both. The methods disagree on it if two put it in opposite orders, each by more than any stated margin, and it's otherwise too close to tell if one is within that margin. Signs are counted likewise. A percentage is null where the mean size is within the margin. Agreement between methods doesn't show that they're right.", "quantities": [{"quantity": "the energy of the equation, per molecule, in eV", "methods_and_checks": ["Plane-wave PAW DFT in VASP 6.6.1, at 0 K with no vibrations. rev-vdW-DF2 relaxed the structures, and r²SCAN+rVV10, optB88-vdW and BEEF-vdW are single points on those. These calculations missed our marks against measured monolayers, as their changes of work function are off by 69 to 87%, mostly too negative, and their energies are unchecked. A second, harder search of 55 random layers found a packing over 0.1 eV lower for 3 of them, by up to 0.3 eV (16%). It moved their changes of work function, which depend strongly on the packing, by about 0.14 eV (12%) on average, and by up to 1.6 eV."], "members": [{"member": "R–COOH → RCOO* + ½ H₂", "rev-vdW-DF2": -0.85, "r²SCAN+rVV10": -1.06, "optB88-vdW": -1.07, "BEEF-vdW": -0.3}, {"member": "R–PO(OH)₂ → RPO₃H* + ½ H₂", "note": "One of the face's Pt has moved by 0.9 Å under the layer, and the values include that change of the face.", "rev-vdW-DF2": -1.2, "r²SCAN+rVV10": -1.49, "optB88-vdW": -1.51, "BEEF-vdW": -0.55}, {"member": "R–SH → RS* + ½ H₂", "rev-vdW-DF2": -1.96, "r²SCAN+rVV10": -2.15, "optB88-vdW": -2.03, "BEEF-vdW": -1.4}], "agreement": {"margin": 0.1, "all methods": {"on_each_member's_sign": {"agree": 3, "disagree": 0}, "on_each_pair's_order": {"agree": 3, "disagree": 0}}, "r²SCAN+rVV10 against rev-vdW-DF2": {"on_each_member's_sign": {"agree": 3, "disagree": 0}, "on_each_pair's_order": {"agree": 3, "disagree": 0}, "mean_difference": -0.23, "mean_absolute_difference_as_percent_of_the_mean_size": 17.2, "mean_absolute_difference_in_changes_between_members_as_percent_of_their_mean_size": 9.0}, "optB88-vdW against rev-vdW-DF2": {"on_each_member's_sign": {"agree": 3, "disagree": 0}, "on_each_pair's_order": {"agree": 3, "disagree": 0}, "mean_difference": -0.2, "mean_absolute_difference_as_percent_of_the_mean_size": 15.0, "mean_absolute_difference_in_changes_between_members_as_percent_of_their_mean_size": 21.6}, "BEEF-vdW against rev-vdW-DF2": {"on_each_member's_sign": {"agree": 3, "disagree": 0}, "on_each_pair's_order": {"agree": 3, "disagree": 0}, "mean_difference": 0.587, "mean_absolute_difference_as_percent_of_the_mean_size": 43.9, "mean_absolute_difference_in_changes_between_members_as_percent_of_their_mean_size": 9.0}}}, {"quantity": "the change of work function, in eV", "methods_and_checks": ["Plane-wave PAW DFT in VASP 6.6.1, at 0 K with no vibrations. rev-vdW-DF2 relaxed the structures, and r²SCAN+rVV10, optB88-vdW and BEEF-vdW are single points on those. These calculations missed our marks against measured monolayers, as their changes of work function are off by 69 to 87%, mostly too negative, and their energies are unchecked. A second, harder search of 55 random layers found a packing over 0.1 eV lower for 3 of them, by up to 0.3 eV (16%). It moved their changes of work function, which depend strongly on the packing, by about 0.14 eV (12%) on average, and by up to 1.6 eV."], "members": [{"member": "R–COOH → RCOO* + ½ H₂", "rev-vdW-DF2": -1.68, "r²SCAN+rVV10": -1.68, "optB88-vdW": -1.63, "BEEF-vdW": -1.51}, {"member": "R–PO(OH)₂ → RPO₃H* + ½ H₂", "note": "One of the face's Pt has moved by 0.9 Å under the layer, and the values include that change of the face.", "rev-vdW-DF2": -2.0, "r²SCAN+rVV10": -1.95, "optB88-vdW": -1.96, "BEEF-vdW": -1.79}, {"member": "R–SH → RS* + ½ H₂", "rev-vdW-DF2": -2.05, "r²SCAN+rVV10": -2.03, "optB88-vdW": -2.01, "BEEF-vdW": -1.88}], "agreement": {"margin": 0.3, "all methods": {"on_each_member's_sign": {"agree": 3, "disagree": 0}, "on_each_pair's_order": {"agree": 1, "disagree": 0, "too_close_to_tell": 2}}, "r²SCAN+rVV10 against rev-vdW-DF2": {"on_each_member's_sign": {"agree": 3, "disagree": 0}, "on_each_pair's_order": {"agree": 1, "disagree": 0, "too_close_to_tell": 2}, "mean_difference": 0.0233, "mean_absolute_difference_as_percent_of_the_mean_size": 1.2, "mean_absolute_difference_in_changes_between_members_as_percent_of_their_mean_size": null}, "optB88-vdW against rev-vdW-DF2": {"on_each_member's_sign": {"agree": 3, "disagree": 0}, "on_each_pair's_order": {"agree": 2, "disagree": 0, "too_close_to_tell": 1}, "mean_difference": 0.0433, "mean_absolute_difference_as_percent_of_the_mean_size": 2.3, "mean_absolute_difference_in_changes_between_members_as_percent_of_their_mean_size": null}, "BEEF-vdW against rev-vdW-DF2": {"on_each_member's_sign": {"agree": 3, "disagree": 0}, "on_each_pair's_order": {"agree": 1, "disagree": 0, "too_close_to_tell": 2}, "mean_difference": 0.183, "mean_absolute_difference_as_percent_of_the_mean_size": 9.6, "mean_absolute_difference_in_changes_between_members_as_percent_of_their_mean_size": null}}}]}